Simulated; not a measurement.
{"property": "wetting of a surface by a metal: the energies of its first pseudomorphic layers", "metal": "Nb", "substrate": "Pt(111)", "series": ["Whole layers on Pt(111), by the metal", "Whole layers of Nb, by the substrate"], "slab": "The slab was cut from the bulk crystal, and its lowest 2 atoms are held. Its cell has 8 atoms.", "method": "Plane-wave PAW DFT, with a dipole correction, a 17×17 k-mesh and 0.15 eV of Gaussian smearing, from which the energies are extrapolated to none. r²SCAN+rVV10 (cutoff 570 eV) chose the structures. PBEsol (420 eV), rev-vdW-DF2 (420 eV) and RPBE (420 eV) relaxed those again wherever they give a value, with no wider search. Each of these has its own lattice constant. In the DFT code each final energy had a search for lower electronic states with collinear spins, which doesn't try every magnetic order. There is no spin–orbit, zero-point or thermal term, and no vibrations were calculated. The free atom is in each method's lowest state, which needn't be the real atom's.", "search": "Each layer has one atom in the face's smallest cell. It was relaxed from each deep hollow of the best stack so far. Each method then relaxed the best again from a shifted start with no symmetry, while the other places may be saddles. The buried layer began as the first, with its atom and the substrate's top one swapped. The face's smallest cell allows nothing with a longer period, such as a slightly denser or looser layer, a dislocation, a ripple, or an alloy or antiferromagnetic order within a layer, any of which could lie lower. The clean face is unreconstructed too, which favours wetting where the real one reconstructs.", "definitions": "A layer's energy is the best stack's with it less the best without it, for each atom, over the unstrained bulk metal. If the first is negative, a whole layer is lower than large islands on this bare surface, so the metal wets it in equilibrium. If it's positive, this pseudomorphic layer alone doesn't wet.", "known_errors": "This method missed our own mark against measurements. In r²SCAN+rVV10 the first layer's sign gave the observed growth in 29 of 35 pairs, and wrongly said 'wets' in 1 and 'does not wet' in 5, while guessing that metals alone are wetted gets 29. Most of the latter misses are cobalt's. Real growth needn't be in equilibrium, and no nitride or carbide was among those pairs. On twelve of their own faces, metals' layers, which should be zero, were within 0.04 eV of it (about 1% of their cohesive energies). The smallest cell can hold a layer that isn't stable. Growing a stack layer by layer can miss a lower one. ", "doubts": ["Some of these results are doubtful; see the notes after them."], "layers'_energies_over_the_bulk_metal_eV": {"layer 1": {"r²SCAN+rVV10": -0.17, "PBEsol": -0.13, "rev-vdW-DF2": -0.13, "RPBE": -0.06}, "layer 2": {"r²SCAN+rVV10": 0.04, "PBEsol": 0.03, "rev-vdW-DF2": 0.01, "RPBE": 0.02}, "layer 3": {"r²SCAN+rVV10": 0.27, "PBEsol": 0.27, "rev-vdW-DF2": 0.24, "RPBE": 0.23}}, "agreement_on_the_sign": {"layer 1": "all 4 methods agree", "layer 2": "too close to tell, as a value is within 0.04 eV of zero", "layer 3": "all 4 methods agree"}, "first_layer's_change_of_the_surface_energy_J_per_m2": {"r²SCAN+rVV10": -0.41, "PBEsol": -0.32, "rev-vdW-DF2": -0.32, "RPBE": -0.14}, "first_layer's_binding_against_free_atoms_eV": {"r²SCAN+rVV10": 6.93, "PBEsol": 7.84, "rev-vdW-DF2": 7.48, "RPBE": 6.45}, "first_layer_buried_under_the_substrate's_top_layer_over_lying_on_it_eV": {"r²SCAN+rVV10": -1.35, "PBEsol": -1.33, "rev-vdW-DF2": -1.35, "RPBE": -1.38}, "free_atom's_unpaired_electrons": {"r²SCAN+rVV10": 5.0, "PBEsol": 5.0, "rev-vdW-DF2": 5.0, "RPBE": 5.0}, "bulk_metal_cohesive_energy_eV": {"r²SCAN+rVV10": 6.76, "PBEsol": 7.7, "rev-vdW-DF2": 7.34, "RPBE": 6.39}, "in_r²SCAN+rVV10": {"surface_cell_ang": [[2.776, 0.0], [1.388, 2.404]], "bulk_metal": "bcc, with a = 3.294 Å", "principal_strains_of_the_layers_percent": {"against its own bcc (110)": [3.2, -15.7], "against fcc (111) at the same volume per atom": [-5.4, -5.4]}, "clean_slab": {"work_function_eV": 5.82}, "with 1 layer": {"neighbours_beneath_from_the_first_layer_up": ["3 Pt at 2.74 Å, and straight above Pt at a depth of 4.59 Å"], "top_layer's_other_places_over_this_one_eV": {"3 Pt at 2.74 Å, and straight above Pt at a depth of 6.89 Å": 0.01}, "bader_charges_from_the_first_layer_up_e": [0.47], "Hirshfeld_moments_from_the_first_layer_up_muB": [0.25], "top_layer's_d_band_centre_within_-10_to_8_eV_of_the_Fermi_level_eV": 0.72, "work_function_eV": 4.98, "atoms_ang": ["Pt 1.388 0.801 2.000", "Pt 2.776 1.603 4.266", "Pt -0.002 0.002 6.521", "Pt 1.386 0.802 8.779", "Pt 2.774 1.604 11.044", "Pt -0.001 0.000 13.315", "Pt 1.388 0.800 15.603", "Pt 2.778 1.600 17.964", "Nb 5.555 3.202 20.188"]}, "with 2 layers": {"neighbours_beneath_from_the_first_layer_up": ["1 Pt at 2.75 Å and 2 Pt at 2.76 Å, and straight above Pt at a depth of 4.60 Å", "2 Nb at 2.87 Å"], "top_layer's_other_places_over_this_one_eV": {"3 Nb at 3.07 Å, and straight above Pt at a depth of 9.53 Å": 0.09}, "bader_charges_from_the_first_layer_up_e": [0.52, -0.04], "Hirshfeld_moments_from_the_first_layer_up_muB": [0.0, 0.0], "top_layer's_d_band_centre_within_-10_to_8_eV_of_the_Fermi_level_eV": 0.86, "work_function_eV": 5.08, "atoms_ang": ["Pt 1.388 0.801 2.000", "Pt 2.776 1.603 4.266", "Pt -0.002 -0.002 6.521", "Pt 1.385 0.796 8.779", "Pt 2.769 1.594 11.044", "Pt -0.012 -0.012 13.315", "Pt 1.369 0.784 15.607", "Pt 2.771 1.592 17.968", "Nb 5.556 3.200 20.208", "Nb 7.583 4.369 22.724"]}, "with 3 layers": {"neighbours_beneath_from_the_first_layer_up": ["2 Pt at 2.75 Å and 1 Pt at 2.76 Å, and straight above Pt at a depth of 4.60 Å", "2 Nb at 2.91 Å", "2 Nb at 2.87 Å, and straight above Nb at a depth of 5.07 Å"], "top_layer's_other_places_over_this_one_eV": {"2 Nb at 2.89 Å": 0.02}, "bader_charges_from_the_first_layer_up_e": [0.48, 0.04, -0.04], "Hirshfeld_moments_from_the_first_layer_up_muB": [0.0, 0.0, 0.0], "top_layer's_d_band_centre_within_-10_to_8_eV_of_the_Fermi_level_eV": 0.83, "work_function_eV": 5.06, "atoms_ang": ["Pt 1.388 0.801 2.000", "Pt 2.776 1.603 4.266", "Pt 0.002 0.000 6.521", "Pt 1.393 0.802 8.778", "Pt 2.784 1.604 11.044", "Pt 0.010 0.004 13.315", "Pt 1.401 0.814 15.606", "Pt 2.790 1.631 17.968", "Nb 5.567 3.245 20.210", "Nb 6.955 3.298 22.772", "Nb 9.731 5.719 25.283"]}, "with the buried layer": {"top_atoms_ang": ["Pt -0.004 0.007 13.342", "Pt 1.382 0.810 15.707", "Nb 2.770 1.612 17.951", "Pt 5.546 3.215 20.178"]}}, "notes_on_the_results": {"doubts": ["The program questioned the state or energy of the free atom in PBEsol (fractionally_occupied_shell) and the free atom in rev-vdW-DF2 (fractionally_occupied_shell).", "The clean slab is magnetic in r²SCAN+rVV10, which may be an artefact, and the energies there include whatever of that magnetism the metal quenches."]}, "run_times": ["r²SCAN+rVV10 relaxation of a bulk metal in the DFT code, 2 runs (1 atoms): 10 to 14 s each on 8 vCPUs (AMD EPYC).", "r²SCAN+rVV10 relaxation of a clean slab (8 atoms): 158 s on 16 vCPUs (AMD EPYC).", "r²SCAN+rVV10 relaxation of whole layers, with the search for lower states, in the DFT code, 11 runs (9 to 11 atoms): 414 to 2,079 s each on 8 vCPUs (AMD EPYC).", "r²SCAN+rVV10 relaxation of whole layers from a shifted start, with no symmetry, in the DFT code, 4 runs (9 to 11 atoms): 73 to 544 s each on 8 vCPUs (AMD EPYC).", "PBEsol relaxation of a bulk metal in the DFT code, 2 runs (1 atoms): 7 to 8 s each on 8 vCPUs (AMD EPYC).", "PBEsol relaxation of a clean slab (8 atoms): 5 s on 16 vCPUs (AMD EPYC).", "PBEsol relaxation of whole layers, with the search for lower states, in the DFT code, 4 runs (9 to 11 atoms): 116 to 457 s each on 8 vCPUs (AMD EPYC).", "PBEsol relaxation of whole layers from a shifted start, with no symmetry, in the DFT code, 4 runs (9 to 11 atoms): 44 to 138 s each on 8 vCPUs (AMD EPYC).", "rev-vdW-DF2 relaxation of a bulk metal in the DFT code, 2 runs (1 atoms): 9 s each on 8 vCPUs (AMD EPYC).", "rev-vdW-DF2 relaxation of a clean slab (8 atoms): 6 s on 16 vCPUs (AMD EPYC).", "rev-vdW-DF2 relaxation of whole layers, with the search for lower states, in the DFT code, 4 runs (9 to 11 atoms): 119 to 650 s each on 8 vCPUs (AMD EPYC, Intel Xeon).", "rev-vdW-DF2 relaxation of whole layers from a shifted start, with no symmetry, in the DFT code, 4 runs (9 to 11 atoms): 36 to 90 s each on 8 vCPUs (AMD EPYC).", "RPBE relaxation of a bulk metal in the DFT code, 2 runs (1 atoms): 8 s each on 8 vCPUs (AMD EPYC).", "RPBE relaxation of a clean slab (8 atoms): 6 s on 16 vCPUs (AMD EPYC).", "RPBE relaxation of whole layers, with the search for lower states, in the DFT code, 4 runs (9 to 11 atoms): 108 to 686 s each on 8 vCPUs (AMD EPYC).", "RPBE relaxation of whole layers from a shifted start, with no symmetry, in the DFT code, 4 runs (9 to 11 atoms): 50 to 181 s each on 8 vCPUs (AMD EPYC).", "r²SCAN+rVV10 single point of a clean slab, with the search for lower states, in the DFT code (8 atoms): 169 s on 16 vCPUs (AMD EPYC).", "r²SCAN+rVV10 states of a free atom in the DFT code (1 atoms): 95 s on 8 vCPUs (AMD EPYC).", "PBEsol single point of a clean slab, with the search for lower states, in the DFT code (8 atoms): 36 s on 16 vCPUs (AMD EPYC).", "PBEsol states of a free atom in the DFT code (1 atoms): 28 s on 8 vCPUs (AMD EPYC).", "rev-vdW-DF2 single point of a clean slab, with the search for lower states, in the DFT code (8 atoms): 40 s on 16 vCPUs (AMD EPYC).", "rev-vdW-DF2 states of a free atom in the DFT code (1 atoms): 267 s on 8 vCPUs (AMD EPYC).", "RPBE single point of a clean slab, with the search for lower states, in the DFT code (8 atoms): 42 s on 16 vCPUs (AMD EPYC).", "RPBE states of a free atom in the DFT code (1 atoms): 17 s on 8 vCPUs (AMD EPYC)."]}